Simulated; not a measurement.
{"formula": "CsKPbO3", "space_group": "C2/c", "property": "Bader charges", "method": {"name": "r²SCAN, with Bader's analysis of the density", "program": "our DFT code", "known_error": "In our tests on over 100 crystals, our DFT code's and VASP's mean charges of an element differed by 0.01 e in the median, and by about 0.3 e at most, in perchlorates, where our DFT code's match a calculation with all the electrons."}, "notes": ["A Bader charge is not an oxidation state: in a salt it's usually smaller, and in an alloy it also counts how the atoms share the space.", "Our own script averages the atoms' charges, and gives any maximum of the density on a bond between two like atoms of a non-metal or metalloid to those atoms.", "The values leave out spin–orbit coupling.", "The remaining notes are on the crystal's structure and ground state.", "The gap in r²SCAN is typically 20 to 30% too narrow, by our tests."], "caution": "The crystal's structure or ground state is in some doubt; see the notes after the results.", "values": {"mean_charges_e": {"Cs": 0.84, "K": 0.84, "Pb": 1.92, "O": -1.2}, "mean_basin_volumes_Å3": {"Cs": 35.2, "K": 19.3, "Pb": 17.2, "O": 17.5}}, "structure": {"cell": {"a": 6.503, "b": 12.722, "c": 6.103, "beta": 100.03}, "sites": [["Cs", "4e", 0, 0.243, 0.25], ["K", "4e", 0, 0.9165, 0.25], ["Pb", "4e", 0, 0.5544, 0.25], ["O", "4e", 0, 0.7145, 0.25], ["O", "8f", 0.2074, 0.4661, 0.4921]], "relaxed_in": "r²SCAN", "starting_structure": "a guess, made by putting other elements into another crystal's structure, and relaxing or resizing it with learned potentials"}, "ground_state": {"method": "r²SCAN", "program": "our DFT code", "energy_above_hull_meV_per_atom": 0, "magnetic_order": "none"}, "notes_on_the_results": {"notes": ["The remaining notes are on the crystal's structure and ground state.", "Learned potentials relaxed some other structures of this formula and put them higher, and DFT didn't calculate them, so one may still be lower."]}, "run_times": {"this_property": ["Our DFT code, r²SCAN single point with Bader charges (12 atoms, 160 k-points): 30 s on 4 vCPUs (Intel Xeon)."]}}